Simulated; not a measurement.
{"series": "Adsorption of ethyl compounds, EtX, on Ge(100)-(2×1), with one Cl on each dimer atom", "what_changes": "the head group X", "about": "These values are gathered from the members' own records, and the series may have further members that aren't given here. A pair of members is compared in the methods that have both. The methods disagree on it if two put it in opposite orders, each by more than any stated margin, and it's otherwise too close to tell if one is within that margin. Signs are counted likewise. A percentage is null where the mean size is within the margin. Agreement between methods doesn't show that they're right.", "quantities": [{"quantity": "adsorption energy, in eV", "methods_and_checks": ["Plane-wave PAW DFT, with one adsorbate in a periodic slab's cell. A learned potential proposed the poses, r²SCAN+rVV10 relaxed the best, and the other functionals took its lowest structure, which they relaxed again on metals and left as it was elsewhere, so another form may be lower in them. Each value is for the lowest structure found in which the adsorbate stays whole, counted from the clean slab and the free adsorbate, and is negative for binding. A member that reacted in every start, or in effect in its lowest structure, is missing. Reactions weren't searched for and no barrier was calculated, so a member with no remark on a lower product may be only metastable too. Members can also differ in their cell, as each one's coverage shows, and unlike surfaces in their slab's thickness and in how fully they're ended."], "members": [{"member": "C2H6", "note": "0.8 per nm²; no bond to the surface; its class is unchecked against measurements", "r²SCAN+rVV10": -0.17, "rev-vdW-DF2": -0.15, "RPBE-D3": -0.17, "HSE06-D3": -0.18, "ωB97M-V": -0.18}, {"member": "EtOH", "note": "0.8 per nm²; hydrogen-bonded; its class is unchecked against measurements", "r²SCAN+rVV10": -0.43, "rev-vdW-DF2": -0.36, "RPBE-D3": -0.29, "HSE06-D3": -0.35, "ωB97M-V": -0.48}, {"member": "EtSH", "note": "0.8 per nm²; no bond to the surface; its class is unchecked against measurements", "r²SCAN+rVV10": -0.27, "rev-vdW-DF2": -0.25, "RPBE-D3": -0.25, "HSE06-D3": -0.29, "ωB97M-V": -0.28}], "agreement": {"margin": 0.05, "all methods": {"on_each_member's_sign": {"agree": 3, "disagree": 0}, "on_each_pair's_order": {"agree": 2, "disagree": 0, "too_close_to_tell": 1}}, "rev-vdW-DF2 against r²SCAN+rVV10": {"on_each_member's_sign": {"agree": 3, "disagree": 0}, "on_each_pair's_order": {"agree": 3, "disagree": 0}, "mean_difference": 0.0367, "mean_absolute_difference_as_percent_of_the_mean_size": 12.6, "mean_absolute_difference_in_changes_between_members_as_percent_of_their_mean_size": 19.2}, "RPBE-D3 against r²SCAN+rVV10": {"on_each_member's_sign": {"agree": 3, "disagree": 0}, "on_each_pair's_order": {"agree": 2, "disagree": 0, "too_close_to_tell": 1}, "mean_difference": 0.0533, "mean_absolute_difference_as_percent_of_the_mean_size": 18.4, "mean_absolute_difference_in_changes_between_members_as_percent_of_their_mean_size": 53.8}, "HSE06-D3 against r²SCAN+rVV10": {"on_each_member's_sign": {"agree": 3, "disagree": 0}, "on_each_pair's_order": {"agree": 3, "disagree": 0}, "mean_difference": 0.0167, "mean_absolute_difference_as_percent_of_the_mean_size": 12.6, "mean_absolute_difference_in_changes_between_members_as_percent_of_their_mean_size": 38.5}, "ωB97M-V against r²SCAN+rVV10": {"on_each_member's_sign": {"agree": 3, "disagree": 0}, "on_each_pair's_order": {"agree": 3, "disagree": 0}, "mean_difference": -0.0233, "mean_absolute_difference_as_percent_of_the_mean_size": 8.0, "mean_absolute_difference_in_changes_between_members_as_percent_of_their_mean_size": 15.4}}}]}